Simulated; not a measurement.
{"material": "C2/m MgV₂O₆(001) on C2/c NdNbO₄(110)", "family": "junctions of semiconductors and insulators", "design": {"substrate": "NdNbO4", "film": "MgV2O6", "fit": 1}, "method": "One abrupt interface between two stoichiometric slabs in vacuum, at 0 K, with the film strained to the substrate. Indices are on the axes of each space group's standard setting. Each crystal was relaxed beforehand in r²SCAN+rVV10 in VASP. The learned potential PET-MAD ranked its faces and endings, and with D3 chose the arrangement, and but for magnetic metals and some other magnets set the film's thinning and inner displacements and each slab's far face, which DFT holds as they are. r²SCAN+rVV10 in our DFT code (PAW, 480 eV, dipole correction) relaxed up to 6 Å on each side of the interface, and the same atoms of each slab alone, for up to three pairs of endings. The values are those of the pair with the highest work of separation less the cost of its two cuts, which is the potential's less what the bare slabs gain in DFT. Band edges are those of the unstrained bulk crystals in HSE06, plus any spin–orbit shift from r²SCAN in VASP, lined up by the atoms' potentials in each slab's middle, and followed to the interface along any field there.", "check_against_measurements": {"summary": "The valence offsets were compared with published measurements on 103 pairs, whatever face was measured, and the conduction offsets on 40, many of them derived from measured gaps. They were 0.91 and 0.93 eV off (root mean square). Half of the valence offsets were within 0.38 eV, but 19 missed by over 1 eV, and the worst by 3.9 eV. Sorted afterwards, those with a face that is said to be made neutral by a partly filled plane, or with a warning of a field, did no better than predicting no change, and those with a gap of over 6 eV were about 1.2 eV off. The work and the dipole are unchecked. About a fifth of the library was added after this comparison: most of its magnets, ordered alloys and semimetals, every crystal of over 24 atoms, and those with Pr, Nd or a noble gas.", "properties": {"valence offset": {"bar": "missed, with a mean error in a change of 0.92 eV, against a bar of 0.35 and 1.76 for predicting no change", "least_change_taken_as_resolved": "0.95 eV"}, "conduction offset": {"bar": "missed, with a mean error in a change of 0.70 eV, against a bar of 0.35 and 1.42 for predicting no change", "least_change_taken_as_resolved": "0.95 eV"}}}, "known_limit": "Our DFT code often warns that a k-mesh, which is shifted off Γ, lacks the crystal's symmetry. For 107 bulk crystals with that warning, the HSE06 gaps were within 0.1 eV of VASP's. Its effect on the slabs is untested.", "warnings": ["The 4f electrons of Nd are held in the core, as for a trivalent atom, by pslibrary's PAW files with an added f projector that was set by agreement with VASP.", "In real NdNbO₄, 4f levels can lie inside this gap, which may then be narrower by half an eV or more, and neither code has them.", "Nothing tests how far the two crystals would react in time, or whether this interface could be grown. Other faces, endings or oxygen contents can give very different values."], "substrate": {"formula": "NdNbO4", "space_group": "C2/c", "lattice_lengths_A": [7.228, 11.286, 5.157], "face": "(110)", "cells_in_the_ending": 1, "outer_planes_before_relaxing": "NdO, O at 0.5 Å, O at 0.8 Å, NbO at 1.4 Å", "on_the_relaxed_bare_face": "each element's outermost atom lies at a depth of 0.0 Å for O, 0.4 Å for Nd and 1.3 Å for Nb", "hse06_gap_eV": 5.18, "r2scan_rvv10_gap_without_spin_orbit_coupling_eV": 4.12, "spin_orbit_coupling_included": true, "bare_ionisation_energy_eV": 5.94, "bare_electron_affinity_eV": 0.75}, "film": {"formula": "MgV2O6", "space_group": "C2/m", "lattice_lengths_A": [9.242, 3.469, 6.634], "face": "(001)", "cells_in_the_ending": 1, "outer_planes_before_relaxing": "O, V at 0.5 Å, O at 0.9 Å, O at 2.0 Å", "on_the_relaxed_bare_face": "each element's outermost atom lies at a depth of 0.0 Å for O, 0.7 Å for V and 2.9 Å for Mg", "note": "The lattice lengths are the unstrained crystal's, and the bare levels the strained film's.", "hse06_gap_eV": 3.98, "r2scan_rvv10_gap_without_spin_orbit_coupling_eV": 2.85, "spin_orbit_coupling_included": false, "bare_ionisation_energy_eV": 8.07, "bare_electron_affinity_eV": 4.09}, "fit": "2 cells of MgV₂O₆(001) on 1 of NdNbO₄(110), with [110] along [001], in 32.3 Å² and 102 atoms; the film is strained by +4.7% and −3.7% in the plane and +0.7% along its normal", "values": {"valence_offset_eV": -0.24, "conduction_offset_eV": -1.44, "work_of_separation_J_per_m2": 1.26, "shortest_distance_across_A": 1.8, "interface_dipole_eV": 1.89, "alignment": "staggered (type II), with the lower conduction edge in MgV₂O₆ and the higher valence edge in NdNbO₄"}, "standard_errors": {}, "definitions": {"valence_offset_eV": "The film's valence edge less the substrate's.", "conduction_offset_eV": "The film's conduction edge less the substrate's.", "work_of_separation_J_per_m2": "The energy to part the interface into two relaxed slabs, with the film still strained.", "shortest_distance_across_A": "The shortest distance between an atom of the substrate and one of the film.", "interface_dipole_eV": "How far joining raises the film's levels against the substrate's, from where a common vacuum level puts them."}, "search": ["the learned potential PET-MAD, with D3's dispersion, relaxed 32 placings, and has a work of separation of 1.27 J/m² for this one", "NdNbO₄ ends, before relaxing and in one cell of its face, in NdO, O at 0.5 Å, O at 0.8 Å, NbO at 1.4 Å", "MgV₂O₆ ends, before relaxing and in one cell of its face, in O, V at 0.5 Å, O at 0.9 Å, O at 2.0 Å", "the potential has no spin, and was given La in place of Nd"], "other_endings": [], "bonding": "shortest distance across 1.80 Å (V–O, the film's atom first); contacts within 1.17 times their covalent radii and 0.7 Å of both atoms' shortest: V–O 3.1 per nm² at 1.80 Å, O–Nd 12.4 per nm² at 2.63–2.99 Å", "structure": {"cell_A": [[5.157, 0.0, 0.0], [-2.375, 6.266, 0.0], [0.0, 0.0, 51.2]], "symbols": "Nd O O O Nb O O Nb O O O Nd Nd O O O Nb O O Nb O O O Nd Nd O O O Nb O O Nb O O O Nd Nd O O O Nb O O Nb O O O Nd O V O O Mg O O V O O V O O Mg O O V O O V O O Mg O O V O O V O O Mg O O V O O V O O Mg O O V O O V O O Mg O O V O", "substrate_atoms": 48, "positions_from_the_learned_potential_A": [[0.21, 4.49, 6.89], [4.14, 0.09, 6.57], [1.1, 2.31, 7.21], [3.75, 2.91, 7.54], [-0.09, 0.99, 7.86], [-1.14, 5.89, 8.17], [1.36, 4.46, 8.81], [2.56, 3.0, 9.02], [3.96, 1.11, 9.44], [1.43, 1.79, 9.96], [3.68, 3.74, 10.3], [-0.08, 5.8, 10.38], [-0.27, 2.15, 11.72], [1.12, 4.17, 11.77], [-1.71, 6.16, 12.2], [3.24, 0.55, 12.52], [2.31, 4.85, 13.02], [3.49, 3.45, 13.27], [0.92, 2.12, 13.81], [2.1, 0.72, 14.05], [1.16, 5.02, 14.55], [-1.41, 5.68, 14.87], [3.29, 1.4, 15.3], [-0.48, 3.42, 15.35], [2.1, 6.05, 16.62], [0.71, 1.8, 16.68], [3.04, 3.79, 17.11], [0.46, 4.45, 17.42], [1.9, 2.49, 17.93], [3.08, 1.08, 18.17], [-1.86, 6.02, 18.71], [-0.68, 4.62, 18.96], [0.76, 2.65, 19.46], [3.34, 3.31, 19.78], [0.5, 5.28, 20.21], [4.28, 1.04, 20.32], [1.67, 3.69, 21.66], [-2.01, 5.67, 21.61], [2.62, 1.4, 22.15], [-0.01, 2.09, 22.41], [1.44, 0.09, 22.99], [0.23, 4.93, 23.25], [2.76, 3.55, 23.84], [3.92, 2.07, 23.91], [0.06, 0.24, 24.25], [2.73, 0.85, 24.71], [-0.11, 2.82, 25.27], [1.44, 5.0, 25.38], [2.1, 1.64, 44.63], [0.1, 6.25, 43.91], [-1.34, 5.74, 43.38], [3.42, 0.32, 42.57], [2.64, 5.37, 41.76], [0.33, 1.05, 41.01], [2.69, 1.88, 40.09], [1.2, 1.35, 39.62], [-0.8, 5.97, 38.96], [4.64, 0.74, 38.33], [2.63, 5.36, 37.69], [2.32, 1.64, 37.26], [-1.7, 5.69, 36.27], [1.2, 1.34, 35.59], [2.92, 0.13, 34.9], [0.08, 1.04, 33.91], [3.74, 0.46, 33.48], [2.92, 1.94, 32.84], [-0.36, 6.11, 32.21], [1.21, 1.34, 31.57], [-0.31, 0.86, 31.13], [2.04, 1.63, 30.12], [2.48, 3.59, 29.45], [-2.02, 5.5, 29.0], [0.49, 6.22, 27.76], [-1.15, 5.89, 27.61], [0.29, 0.93, 26.92], [0.91, 4.77, 44.63], [1.29, 3.12, 43.91], [-0.16, 2.6, 43.38], [2.23, 3.45, 42.57], [3.82, 2.24, 41.76], [-0.86, 4.18, 41.01], [1.51, 5.01, 40.09], [0.01, 4.49, 39.62], [0.39, 2.84, 38.96], [3.45, 3.88, 38.33], [3.81, 2.23, 37.69], [1.13, 4.78, 37.26], [-0.52, 2.56, 36.27], [0.01, 4.48, 35.59], [1.73, 3.26, 34.9], [-1.11, 4.18, 33.91], [2.56, 3.59, 33.48], [1.73, 5.07, 32.84], [0.83, 2.98, 32.21], [-0.01, 4.45, 31.58], [3.66, 3.88, 31.13], [0.85, 4.74, 30.17], [3.75, 0.45, 29.49], [3.96, 2.52, 28.42], [1.25, 3.42, 27.59], [-0.14, 2.65, 27.11], [-1.23, 4.54, 26.58]], "relaxed_positions_A": [[0.21, 4.49, 6.89], [4.14, 0.09, 6.57], [1.1, 2.31, 7.21], [3.75, 2.91, 7.54], [-0.09, 0.99, 7.86], [-1.14, 5.89, 8.17], [1.36, 4.46, 8.81], [2.56, 3.0, 9.02], [3.96, 1.11, 9.44], [1.43, 1.79, 9.96], [3.68, 3.74, 10.3], [-0.08, 5.8, 10.38], [-0.27, 2.15, 11.72], [1.12, 4.17, 11.77], [-1.71, 6.16, 12.2], [3.24, 0.55, 12.52], [2.31, 4.85, 13.02], [3.49, 3.45, 13.27], [0.92, 2.12, 13.81], [2.1, 0.72, 14.05], [1.16, 5.02, 14.55], [-1.41, 5.68, 14.87], [3.29, 1.4, 15.3], [-0.48, 3.42, 15.35], [2.1, 6.05, 16.62], [0.71, 1.8, 16.68], [3.04, 3.79, 17.11], [0.46, 4.45, 17.42], [1.9, 2.49, 17.93], [3.08, 1.08, 18.17], [-1.86, 6.02, 18.71], [-0.68, 4.62, 18.96], [0.76, 2.65, 19.46], [3.34, 3.31, 19.78], [0.51, 5.3, 20.21], [4.28, 1.05, 20.25], [1.68, 3.69, 21.54], [-2.04, 5.67, 21.54], [2.64, 1.42, 22.04], [0.01, 2.11, 22.27], [1.47, 0.09, 22.85], [0.26, 4.93, 23.13], [2.77, 3.58, 23.72], [3.93, 2.09, 23.75], [0.13, 0.3, 24.15], [2.8, 0.85, 24.6], [-0.09, 2.91, 25.12], [1.49, 5.03, 25.19], [2.14, 1.72, 44.4], [0.14, 6.34, 43.68], [-1.3, 5.82, 43.15], [3.46, 0.41, 42.34], [2.68, 5.46, 41.53], [0.37, 1.13, 40.78], [2.73, 1.97, 39.86], [1.24, 1.44, 39.39], [-0.76, 6.06, 38.73], [4.68, 0.83, 38.1], [2.67, 5.45, 37.47], [2.36, 1.73, 37.03], [-1.66, 5.78, 36.04], [1.24, 1.43, 35.36], [2.96, 0.21, 34.67], [0.12, 1.13, 33.68], [3.79, 0.54, 33.25], [2.96, 2.03, 32.61], [-0.32, 6.2, 31.98], [1.25, 1.42, 31.33], [-0.28, 0.95, 30.9], [2.08, 1.72, 29.88], [2.53, 3.69, 29.18], [-1.94, 5.6, 28.79], [0.59, 6.25, 27.51], [-1.07, 5.97, 27.4], [0.4, 1.04, 26.76], [0.95, 4.86, 44.4], [1.33, 3.21, 43.68], [-0.11, 2.69, 43.15], [2.27, 3.54, 42.34], [3.86, 2.33, 41.53], [-0.81, 4.27, 40.78], [1.55, 5.1, 39.86], [0.05, 4.57, 39.39], [0.43, 2.93, 38.73], [3.49, 3.96, 38.1], [3.85, 2.31, 37.47], [1.18, 4.86, 37.03], [-0.48, 2.64, 36.04], [0.05, 4.56, 35.36], [1.77, 3.35, 34.67], [-1.07, 4.26, 33.68], [2.6, 3.68, 33.25], [1.77, 5.16, 32.61], [0.87, 3.06, 31.98], [0.03, 4.53, 31.34], [3.7, 3.97, 30.9], [0.88, 4.83, 29.93], [3.84, 0.57, 29.21], [4.01, 2.6, 28.22], [1.31, 3.56, 27.36], [-0.07, 2.74, 26.91], [-1.24, 4.66, 26.34]], "largest_force_eV_per_A": 0.057}, "run_times": ["structure search with the learned potential PET-MAD and D3 (102 atoms): 133 s on 16 vCPUs (Intel Xeon).", "r²SCAN+rVV10 potentials and edges of a bulk crystal in our DFT code, 2 runs (9 to 12 atoms): 6 to 11 s each on 16 vCPUs (AMD EPYC, Intel Xeon).", "HSE06 band edges of a bulk crystal in our DFT code (12 atoms): 70 s on 16 vCPUs (AMD EPYC).", "HSE06 band edges of a bulk crystal in our DFT code (9 atoms): 11 s on 16 vCPUs (Intel Xeon).", "r²SCAN+rVV10 relaxation of a slab in our DFT code, 3 runs (48 to 102 atoms): 84 to 660 s each on 16 vCPUs (Intel Xeon).", "r²SCAN+rVV10 single point of a slab in our DFT code, 3 runs (48 to 102 atoms): 31 to 152 s each on 16 vCPUs (Intel Xeon)."]}